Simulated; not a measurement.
{"formula": "YNb4S8", "space_group": "P6_3/mmc", "property": "plasma frequency and Fermi velocity", "method": {"name": "r²SCAN", "program": "The DFT code and BoltzTraP2 26.3.1", "known_error": "In our tests on 28 metals, its plasma frequencies missed the measured ones by 13% in the median and were mostly too high, most of all in the magnets Fe and FeSn, at 1.7 and 2.6 times the measured."}, "notes": ["BoltzTraP2 interpolated the bands from 600 irreducible k-points. The sums over the Fermi surface are at 300 K, without spin–orbit coupling. The plasma frequency is Drude's, unscreened. All electrons are taken to have one mean free path λ, which isn't calculated. Correlations that make electrons heavier are left out.", "These are the figures of the magnetic order that is given, and can change much with that order."], "caution": "The crystal's structure or ground state is in some doubt; see the notes after the results.", "values": {"plasma_frequency_eV": 1.62, "rms_fermi_velocity_1e5_m_per_s": 2.55, "resistivity_times_mean_free_path_1e-16_ohm_m2": 51.4, "lowest_plasma_frequency_eV": 0.96, "highest_plasma_frequency_eV": 1.86, "resistivity_times_mean_free_path_along_best_axis_1e-16_ohm_m2": 38.5, "resistivity_times_mean_free_path_along_worst_axis_1e-16_ohm_m2": 154, "spin_polarisation_of_current_percent": 9}, "structure": {"cell": {"a": 6.727, "c": 13.725}, "sites": [["Y", "2a", 0, 0, 0], ["Nb", "2b", 0, 0, 0.25], ["Nb", "6h", 0.494, 0.988, 0.25], ["S", "4f", "1/3", "2/3", 0.1344], ["S", "12k", 0.1685, 0.337, 0.6369]], "relaxed_in": "r²SCAN", "starting_structure": "a guess, made by putting other elements into another crystal's structure, and relaxing or resizing it with learned potentials"}, "ground_state": {"method": "r²SCAN", "program": "dft", "energy_above_hull_meV_per_atom": 0, "magnetic_order": "ferromagnetic", "kind_of_order_is_decided_in_this_method": false}, "notes_on_the_results": {"notes": ["The plasma frequency is 1.86 eV in the ab plane and 0.96 along c, with a root mean square of 1.62.", "The resistivity times λ is 38.5 × 10⁻¹⁶ Ω m² in the ab plane and 154 along c, with a harmonic mean of 51.4.", "The mean plasma frequency is 1.20 eV for the majority spin and 1.09 eV for the minority spin, which add in squares. In these sums the two spins have 0.12 and 0.20 states per eV and atom, with root-mean-square velocities of 3.12 and 2.16 × 10⁵ m/s. With one relaxation time, the current's spin polarisation is 9%, in favour of the majority spin.", "The remaining notes are on the crystal's structure and ground state.", "The magnetic order is undecided, since the lowest states are too close to rank with confidence. DFT often gives a metal weak moments that the real one lacks, so this one's may not be real.", "The ground state's Fermi level lies about 0.8 eV below a gap of about 0.5 eV, with 2 holes between them for every 26 atoms."]}, "run_times": {"this_property": ["r²SCAN single point with band energies, 10 runs (26 atoms, 256 k-points, spin-polarised): from 28 s (bands at 24 k-points) to 2.2 min (bands at 320 k-points) on 16 vCPUs (AMD EPYC), summing to 15 min.", "BoltzTraP2, band interpolation and Boltzmann transport, 5 runs (26 atoms): from 3 s (10 bands, 24 irreducible k-points) to 10 s (11 bands, 600 irreducible k-points) on 4 vCPUs (Intel Xeon), summing to 24 s.", "Together these used 4.0 vCPU-hours."]}}